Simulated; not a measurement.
{"film": "amorphous In–Ga–Zn oxide (In:Ga:Zn = 1:1:4)", "defect": "one added Cl", "series": "Added Cl atoms in amorphous In–Ga–Zn oxide (In:Ga:Zn = 1:1:4), from site to site", "method": "Plane-wave PAW DFT in our DFT code, at the one k-point (¼, ¼, ¼) and at the film's own fixed lattice. r²SCAN found the structures, with the middle of a smooth cutoff at 330 eV in the searches and then at 540 eV. HSE06, DD-PBE0 and HISS are single points at those structures, at 510 eV. DD-PBE0 has 1/ε∞ = 0.272 of exact exchange, by the film's calculated ε∞, and HISS is a double range-separated hybrid. An even number of electrons was relaxed without spin, and then tested for a lower magnetic state in r²SCAN, but not in the hybrids. \"HSE06, relaxed\" is no single point, but has each structure converged again in HSE06. At each charge DFT relaxed starting structures about the site. Where a first round of those gave a form of the wanted sort, with an even number of electrons, a learned potential proposed more. The lowest form of that sort was taken, which needn't be the lowest in the cell. Where hops were searched, it then settled, step by step, into any lower minimum that it reaches with its charge kept, either over less than 0.2 eV or, if that minimum is no hop away, by a way no higher than its lowest hop. The film wasn't annealed about it. Only the ion Cl⁻ was searched, between the film's atoms or in the place of an O that it pushes out. The first starts lay within about 3.5 Å of the chosen O, and were followed wherever they relaxed to. A hop moves the defect by over 1.5 Å, or changes which anions are bonded to each other. It keeps its charge all the way, and in r²SCAN has a barrier back of at least 0.15 eV. Ways on which the charge leaves for a band weren't aimed at, and don't count. A move of under 2.5 Å counts only if the ion both loses a metal and gains one. Changing places with an O was hardly searched. A hop may only cross the void that it's in, and leaving that can take several times as much, so the lowest doesn't show how mobile it is. A hop's barrier is r²SCAN's highest saddle over the start, with no zero-point energy or correction for images. Where it has several, those within 0.1 eV of that one were tested too, and some lower ones, as where its prefactor is large. Its rate adds the waiting time over any of them that lengthens the wait by a quarter or more in some method. An untested one may still be the slowest. A rate is along that one way, and counts no time in any minimum but the start. A hop's end may fall further. A single hop may be undone, so these aren't the activation energies of diffusion. Climbing-image nudged elastic bands (NEBs) ran towards the likeliest neighbouring minima. A saddle was sought at each hump, and any that converged was relaxed down both sides, until saddles, or NEBs with no hump, joined the two ends, or a few rounds had run. The lowest hops found are given, with each sort of end in turn. Rates are from harmonic transition-state theory with quantum modes and no thermal expansion, times Skodje and Truhlar's tunnelling factor for a parabolic barrier. A prefactor is one saddle's rate divided by exp(−barrier/kT), so it includes the zero-point energy, which the barrier leaves out. Every method's rate has r²SCAN's prefactor, in which any other mode within 15 cm⁻¹ of zero counts as 15. The modes are the whole cell's, at the lower cutoff. Structures and charges are r²SCAN's. A way that was still unjoined after a few rounds of NEBs was dropped, unless those put it under every joined hop, in which case more were run. In, Ga and Zn count as bonded to O, F or N within 2.65, 2.35 and 2.5 Å, and to Cl within 0.35 more. Two anions are bonded within 2.1 Å, or 2.3 with Cl. A metal's count of O leaves out an added O₂. Its bond to O is broken or made if it passes that length by 0.15 Å on both sides.", "film's_making": "The film is modelled by 6 cubic, periodic and stoichiometric cells of 156 atoms, with no surface and no hydrogen of their own. A learned potential cooled each from a melt, at 10 K/ps from 1,900 to 700 K, at no pressure. 2 more of this film's cells were dropped for beginning to crystallise. r²SCAN relaxed the cells to zero pressure, though a cube keeps a shear stress of about 1 GPa, and aged them: it put a vacancy (neutral, and +2) or a proton at each O, or a hydride beside each metal atom, relaxed, undid that and relaxed again, and kept any form that was over 0.04 eV lower with no O–O or metal–metal bond. A wider search can still find lower ones. A sputtered or ALD film isn't made so, and its structure may differ.", "known_errors": "At 14 sites of seven such defects in two compositions, r²SCAN's search was repeated with about twice the starts and paths. Two, of F and Cl in an O's place, found lower starts and hadn't ended. Of the others' 14 lowest barriers, eight stayed within 0.05 eV, and six fell, by 3 to 23%, so a lower hop is often missed. Converged again in cells four times as large, in r²SCAN at the lower cutoff, 13 barriers moved by 0.06 eV (root mean square; 4% of their mean), and one of them by about 20%. Another, which moves 26 atoms, didn't converge there. At the same structures, 94 r²SCAN barriers, none of them O₂'s, differed in VASP by 0.05 eV (root mean square; 4% of their mean), and the oxide ion's by 9%. Against the RPA at the same structures, 131 barriers of F, Cl, N₂ and the oxide ion differed by 8% in r²SCAN, 4% in HSE06, 5% in DD-PBE0 and 14% in HISS (root mean squares, over their mean of 1.3 eV). These defects' prefactors weren't tested, and nor was the harmonic approximation.", "lab_check": "We know of no measured barrier or rate that is surely this defect's, so these values are unchecked.", "cell": {"atoms": "In12 Ga12 Zn48 O84", "side_Å": 12.49, "film's_density_g/cm³": 5.7}, "site": "cell 1, site 83, an O that was chosen at random, apart from its cell's others", "charges": [{"charge": "−1", "start": {"it_is": "a chloride ion", "its_anions": [{"atom": "Cl", "its_metals_(and_how_many_O_each_has)": "Zn at 2.32 Å (4 O), Zn at 2.67 Å (4 O)", "Bader_charge_e": -0.69}]}, "search": "21 relaxations at neighbouring places, 29 NEBs and 18 saddles, some of which may be the same", "hops": [{"hop": "Cl moves to another place", "its_move_Å": 2.91, "its_metals": {"kept": "Zn", "lost": "Zn", "gained": "InZn2"}, "saddles_on_the_way": 1, "film's_change": {"furthest_move": "Cl by 2.91 Å", "move_over_0.5_Å": "1 Cl, 4 O and 2 Zn", "bonds_broken": "2 Zn–O", "bonds_made": "2 Zn–O"}, "saddle": {"its_unstable_mode_moves_most": "Cl", "its_anions": [{"atom": "Cl", "its_metals_(and_how_many_O_each_has)": "Zn at 2.26 Å (4 O), Zn at 2.47 Å (4 O)", "Bader_charge_e": -0.67}], "atoms_within_3.5_Å_of_the_moving_Cl_xyz": "Cl 0.00 0.00 0.00; Zn -2.21 -0.12 0.47; Zn 0.93 1.71 -1.53; O 2.06 -0.91 1.82; O -0.04 0.24 -2.93; O -1.24 -1.15 2.43; Zn 0.43 -2.03 2.14; O 2.17 2.14 -0.09; Zn 1.53 -0.87 -2.53; In 2.31 1.30 1.74; O -2.85 0.64 -1.25; Zn -0.96 1.89 2.50; O -2.48 1.49 1.55; O 3.11 -0.69 -1.27", "imaginary_wavenumber_cm⁻¹": 54}, "end": {"it_is": "a chloride ion", "its_anions": [{"atom": "Cl", "its_metals_(and_how_many_O_each_has)": "Zn at 2.50 Å (3 O), Zn at 2.52 Å (3 O), Zn at 2.63 Å (4 O), In at 2.70 Å (5 O)", "Bader_charge_e": -0.68}]}, "end_over_the_start_eV": {"r²SCAN": 1.19, "HSE06": 1.23, "DD-PBE0": 1.23, "HISS": 1.27, "HSE06, relaxed": 1.23}, "barrier_eV": {"r²SCAN": 1.68, "HSE06": 1.67, "DD-PBE0": 1.66, "HISS": 1.65, "HSE06, relaxed": 1.67}, "barrier's_range_across_methods": {"eV": 0.03, "percent_of_their_mean": 2}, "zero-point_change_eV": 0.03, "rates": {"100 °C": {"prefactor_THz": 1.2, "log10_of_the_rate_per_second": {"r²SCAN": -10.6, "HSE06": -10.5, "DD-PBE0": -10.3, "HISS": -10.2, "HSE06, relaxed": -10.5}, "range_in_decades": 0.4}, "250 °C": {"prefactor_THz": 1.4, "log10_of_the_rate_per_second": {"r²SCAN": -4.1, "HSE06": -3.9, "DD-PBE0": -3.8, "HISS": -3.7, "HSE06, relaxed": -3.9}, "range_in_decades": 0.3}, "400 °C": {"prefactor_THz": 1.5, "log10_of_the_rate_per_second": {"r²SCAN": -0.4, "HSE06": -0.3, "DD-PBE0": -0.2, "HISS": -0.2, "HSE06, relaxed": -0.3}, "range_in_decades": 0.2}}}, {"hop": "Cl moves to another place", "its_move_Å": 3.03, "its_metals": {"kept": "Zn", "lost": "Zn", "gained": "InZn"}, "saddles_on_the_way": 2, "film's_change": {"furthest_move": "Cl by 3.03 Å", "move_over_0.5_Å": "1 Cl, 8 O, 2 Zn and 1 In", "bonds_broken": "2 In–O and 8 Zn–O", "bonds_made": "1 In–O, 1 Ga–O and 4 Zn–O"}, "saddle": {"its_unstable_mode_moves_most": "Cl", "its_anions": [{"atom": "Cl", "its_metals_(and_how_many_O_each_has)": "Zn at 2.33 Å (4 O), Zn at 2.70 Å (4 O), In at 2.81 Å (4 O)", "Bader_charge_e": -0.69}], "atoms_within_3.5_Å_of_the_moving_Cl_xyz": "Cl 0.00 0.00 0.00; Zn -0.34 -1.94 1.25; Zn -2.69 -0.10 -0.22; O 0.45 2.68 -0.38; In 1.77 1.96 0.96; O -2.18 -1.85 0.57; O 1.99 -1.58 1.49; Ga 2.84 -0.99 -0.04; Zn 0.44 2.04 -2.21; Zn 1.04 -0.56 -3.02; O 2.65 -0.48 -1.82; Zn -1.40 2.29 1.88; O -2.79 1.65 0.85; O -0.46 0.64 -3.37", "imaginary_wavenumber_cm⁻¹": 57}, "end": {"it_is": "a chloride ion", "its_anions": [{"atom": "Cl", "its_metals_(and_how_many_O_each_has)": "Zn at 2.37 Å (3 O), In at 2.53 Å (4 O), Zn at 2.54 Å (4 O)", "Bader_charge_e": -0.67}]}, "end_over_the_start_eV": {"r²SCAN": 1.75, "HSE06": 1.78, "DD-PBE0": 1.77, "HISS": 1.68, "HSE06, relaxed": 1.76}, "barrier_eV": {"r²SCAN": 2.02, "HSE06": 2.12, "DD-PBE0": 2.15, "HISS": 2.23, "HSE06, relaxed": 2.11}, "barrier's_range_across_methods": {"eV": 0.21, "percent_of_their_mean": 10}, "zero-point_change_eV": -0.02, "rates": {"100 °C": {"prefactor_THz": 200.0, "log10_of_the_rate_per_second": {"r²SCAN": -12.9, "HSE06": -14.4, "DD-PBE0": -14.7, "HISS": -15.8, "HSE06, relaxed": -14.2}, "range_in_decades": 2.9}, "250 °C": {"prefactor_THz": 210.0, "log10_of_the_rate_per_second": {"r²SCAN": -5.1, "HSE06": -6.1, "DD-PBE0": -6.3, "HISS": -7.2, "HSE06, relaxed": -6.0}, "range_in_decades": 2.1}, "400 °C": {"prefactor_THz": 210.0, "log10_of_the_rate_per_second": {"r²SCAN": -0.8, "HSE06": -1.6, "DD-PBE0": -1.7, "HISS": -2.4, "HSE06, relaxed": -1.4}, "range_in_decades": 1.6}}}], "barriers_of_the_other_hops_that_were_found,_in_r²SCAN_at_the_lower_cutoff_eV": [2.35, 2.47, 2.55]}], "note_on_the_runs": "A run of rough relaxations has up to four, with the time of all and the steps of the longest.", "run_times": ["rough r²SCAN relaxations of a search, in our DFT code, 6 runs (157 atoms): 282 to 1,319 s each on 4 vCPUs (AMD EPYC, Intel Xeon).", "rough r²SCAN bands, with their saddles and descents, in our DFT code, 29 runs (157 atoms): 332 to 2,803 s each on 4 vCPUs (AMD EPYC, Intel Xeon).", "r²SCAN saddle search and single point, in our DFT code, 2 runs (157 atoms): 389 to 675 s each on 8 vCPUs (Intel Xeon).", "single points in HSE06, DD-PBE0, HISS, with the search for lower states, in our DFT code, 3 runs (157 atoms): 612 to 673 s each on 16 vCPUs (AMD EPYC).", "HSE06 saddle search and single point, in our DFT code (157 atoms): 760 s on 16 vCPUs (AMD EPYC).", "r²SCAN relaxation and single point, in our DFT code, 2 runs (157 atoms): 200 to 297 s each on 8 vCPUs (AMD EPYC, Intel Xeon).", "HSE06 relaxation and single point, in our DFT code, 2 runs (157 atoms): 444 to 1,028 s each on 16 vCPUs (AMD EPYC, Intel Xeon).", "the whole cell's rough r²SCAN force constants, by finite differences, in our DFT code, 3 runs (157 atoms): 167 to 188 s each on one H100.", "single points in HSE06, DD-PBE0, HISS, with the search for lower states, in our DFT code (157 atoms): 39 s on one H100.", "HSE06 saddle search and single point, in our DFT code (157 atoms): 31 s on one H100."]}